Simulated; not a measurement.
{"material": "Pmc2₁ AlInN₂(100) [wurtzite (11-20)] on I-42m Cu₂HgGeS₄(001)", "family": "junctions of semiconductors and insulators", "design": {"substrate": "Cu2HgGeS4", "film": "AlInN2", "fit": 1}, "method": "One abrupt interface between two stoichiometric slabs in vacuum, at 0 K, with the film strained to the substrate. Indices are on the axes of each space group's standard setting. Each crystal was relaxed beforehand in r²SCAN+rVV10 in VASP. The learned potential PET-MAD ranked its faces and endings, and with D3 chose the arrangement, and but for magnetic metals and some other magnets set the film's thinning and inner displacements and each slab's far face, which DFT holds as they are. r²SCAN+rVV10 in our DFT code (PAW, 480 eV, dipole correction) relaxed up to 6 Å on each side of the interface, and the same atoms of each slab alone, for up to three pairs of endings. The values are those of the pair with the highest work of separation less the cost of its two cuts, which is the potential's less what the bare slabs gain in DFT. Band edges are those of the unstrained bulk crystals in HSE06, plus any spin–orbit shift from r²SCAN in VASP, lined up by the atoms' potentials in each slab's middle, and followed to the interface along any field there.", "check_against_measurements": {"summary": "The valence offsets were compared with published measurements on 103 pairs, whatever face was measured, and the conduction offsets on 40, many of them derived from measured gaps. They were 0.91 and 0.93 eV off (root mean square). Half of the valence offsets were within 0.38 eV, but 19 missed by over 1 eV, and the worst by 3.9 eV. Sorted afterwards, those with a face that is said to be made neutral by a partly filled plane, or with a warning of a field, did no better than predicting no change, and those with a gap of over 6 eV were about 1.2 eV off. The work and the dipole are unchecked. About a fifth of the library was added after this comparison: most of its magnets, ordered alloys and semimetals, every crystal of over 24 atoms, and those with Pr, Nd or a noble gas.", "properties": {"valence offset": {"bar": "missed, with a mean error in a change of 0.92 eV, against a bar of 0.35 and 1.76 for predicting no change", "least_change_taken_as_resolved": "0.95 eV"}, "conduction offset": {"bar": "missed, with a mean error in a change of 0.70 eV, against a bar of 0.35 and 1.42 for predicting no change", "least_change_taken_as_resolved": "0.95 eV"}}}, "warnings": ["Spin–orbit coupling may close or invert Cu₂HgGeS₄'s gap, which these edges don't allow for, so they may be out by a few tenths of an eV.", "Under this face, AlInN₂'s ordered cell has planes with unlike shares of In and Al, where a random alloy's are alike. So its bare levels and the values belong to this ordering and ending, and needn't be the alloy's.", "AlInN₂ is a small ordered cell, which stands for a crystal whose mixed atoms are usually disordered. Its gap and band edges may differ from a random one's by a few tenths of an eV.", "Nothing tests how far the two crystals would react in time, or whether this interface could be grown. Other faces, endings or oxygen contents can give very different values."], "caution": "Some of these results are doubtful; see the notes after them.", "substrate": {"formula": "Cu2HgGeS4", "space_group": "I-42m", "lattice_lengths_A": [5.491, 5.491, 10.44], "face": "(001)", "cells_in_the_ending": 1, "outer_planes_before_relaxing": "Cu, S₂ at 1.2 Å, HgGe at 2.6 Å (the cut goes through a plane of Cu₂, and leaves it partly filled, with Cu)", "on_the_relaxed_bare_face": "each element's outermost atom lies at a depth of 0.0 Å for Cu, 0.1 Å for S, 1.5 Å for Hg and 1.6 Å for Ge", "hse06_gap_eV": 1.08, "r2scan_rvv10_gap_without_spin_orbit_coupling_eV": 0.31, "spin_orbit_coupling_included": true, "bare_ionisation_energy_eV": 5.49, "bare_electron_affinity_eV": 4.41}, "film": {"formula": "AlInN2", "space_group": "Pmc2_1", "lattice_lengths_A": [3.288, 5.762, 5.368], "face": "(100)", "cells_in_the_ending": 1, "outer_planes_before_relaxing": "In₂N₂, Al₂N₂ at 1.6 Å", "on_the_relaxed_bare_face": "each element's outermost atom lies at a depth of 0.0 Å for N, 0.0 Å for In and 1.6 Å for Al", "note": "The lattice lengths are the unstrained crystal's, and the bare levels the strained film's.", "hse06_gap_eV": 2.51, "r2scan_rvv10_gap_without_spin_orbit_coupling_eV": 1.75, "spin_orbit_coupling_included": true, "bare_ionisation_energy_eV": 5.69, "bare_electron_affinity_eV": 3.17}, "fit": "1 cell of AlInN₂(100) on 1 of Cu₂HgGeS₄(001), with [001] along [100], in 30.2 Å² and 88 atoms; the film is strained by +2.3% and −4.7% in the plane and +1.4% along its normal", "values": {"valence_offset_eV": -0.3, "conduction_offset_eV": 1.13, "work_of_separation_J_per_m2": 1.29, "shortest_distance_across_A": 1.89, "interface_dipole_eV": -0.11, "alignment": "straddling (type I), with the lower conduction edge in Cu₂HgGeS₄ and the higher valence edge in Cu₂HgGeS₄"}, "standard_errors": {"work_of_separation_J_per_m2": 0.04, "valence_offset_eV": 0.25, "conduction_offset_eV": 0.25, "interface_dipole_eV": 0.3}, "definitions": {"valence_offset_eV": "The film's valence edge less the substrate's.", "conduction_offset_eV": "The film's conduction edge less the substrate's.", "work_of_separation_J_per_m2": "The energy to part the interface into two relaxed slabs, with the film still strained.", "shortest_distance_across_A": "The shortest distance between an atom of the substrate and one of the film.", "interface_dipole_eV": "How far joining raises the film's levels against the substrate's, from where a common vacuum level puts them.", "standard_errors": "Rough allowances for tied endings, a field in a slab, charge in r²SCAN's bands or a semimetal's gap on the k-mesh. They aren't statistical, and leave out the method's own error."}, "search": ["the learned potential PET-MAD, with D3's dispersion, relaxed 64 placings of 2 pairs of endings, and has a work of separation of 1.23 J/m² for this one", "Cu₂HgGeS₄ ends, before relaxing and in one cell of its face, in Cu, S₂ at 1.2 Å, HgGe at 2.6 Å (the cut goes through a plane of Cu₂, and leaves it partly filled, with Cu)", "AlInN₂ ends, before relaxing and in one cell of its face, in In₂N₂, Al₂N₂ at 1.6 Å", "AlInN₂'s indices are on its ordered cell's axes, and its (100) is the (11-20) face of its parent wurtzite"], "other_endings": ["in the same DFT with AlInN₂ ending in Al₂N₂, In₂N₂ at 1.6 Å, which ranks 0.08 J/m² behind: valence offset −0.79 eV, conduction offset +0.64 eV, dipole +0.49 eV and work of separation 1.21 J/m², with a bare ionisation energy of 6.77 eV for AlInN₂ and N–Cu nearest across (its joined cell's furthest atom, of Cu, moved 1.17 Å)", "another pair of endings ties with the first, in this ranking or in the potential's alone, so its values could have come first"], "bonding": "shortest distance across 1.89 Å (N–Cu, the film's atom first); contacts within 1.17 times their covalent radii and 0.7 Å of both atoms' shortest: N–Cu 3.3 per nm² at 1.89 Å, In–S 6.6 per nm² at 2.65–2.85 Å", "structure": {"cell_A": [[5.491, 0.0, 0.0], [0.0, 5.491, 0.0], [0.0, 0.0, 57.6]], "symbols": "Cu S S Hg Ge S S Cu Cu S S Hg Ge S S Cu Cu S S Hg Ge S S Cu Cu S S Hg Ge S S Cu Cu S S Hg Ge S S Cu Al Al N N In In N N Al Al N N In In N N Al Al N N In In N N Al Al N N In In N N Al Al N N In In N N Al Al N N In In N N", "substrate_atoms": 40, "positions_from_the_learned_potential_A": [[0.0, 2.76, 6.5], [3.84, 1.44, 6.63], [1.67, 4.07, 6.63], [5.49, 5.49, 7.97], [2.75, 2.75, 8.1], [1.49, 1.5, 9.49], [4.0, 3.99, 9.49], [2.75, 5.49, 10.67], [0.0, 2.74, 10.68], [1.24, 4.26, 11.87], [4.26, 1.24, 11.87], [2.75, 2.75, 13.28], [0.0, 0.0, 13.28], [4.26, 4.26, 14.7], [1.24, 1.24, 14.7], [0.0, 2.75, 15.89], [2.75, 0.0, 15.89], [3.98, 1.51, 17.09], [1.51, 3.98, 17.09], [0.0, 0.0, 18.5], [2.75, 2.75, 18.5], [1.51, 1.51, 19.92], [3.98, 3.98, 19.92], [2.75, 0.0, 21.11], [0.0, 2.75, 21.11], [1.24, 4.26, 22.31], [4.26, 1.24, 22.31], [2.75, 2.75, 23.72], [0.0, 0.0, 23.72], [4.26, 4.26, 25.14], [1.24, 1.24, 25.14], [0.03, 2.77, 26.33], [2.71, 5.45, 26.31], [3.95, 1.52, 27.44], [1.48, 4.02, 27.58], [5.34, 0.1, 28.97], [2.75, 2.74, 28.9], [1.58, 1.41, 30.27], [4.17, 3.78, 30.32], [0.74, 3.15, 31.35], [0.41, 3.38, 50.79], [3.16, 1.99, 50.79], [4.14, 3.46, 51.1], [1.4, 1.92, 51.09], [3.24, 4.48, 49.46], [0.49, 0.9, 49.46], [1.05, 4.36, 49.35], [3.8, 1.01, 49.34], [0.47, 3.57, 47.7], [3.23, 1.81, 47.69], [4.07, 3.48, 47.74], [1.33, 1.9, 47.74], [3.19, 4.45, 46.06], [0.47, 0.93, 46.06], [1.0, 4.36, 46.06], [3.78, 1.01, 46.05], [0.46, 3.58, 44.39], [3.23, 1.79, 44.39], [4.06, 3.46, 44.39], [1.34, 1.91, 44.39], [3.19, 4.45, 42.72], [0.47, 0.93, 42.72], [1.0, 4.36, 42.72], [3.78, 1.01, 42.72], [0.46, 3.58, 41.05], [3.23, 1.79, 41.05], [4.06, 3.46, 41.05], [1.34, 1.91, 41.05], [3.19, 4.45, 39.38], [0.47, 0.93, 39.39], [1.0, 4.36, 39.38], [3.78, 1.01, 39.38], [0.46, 3.58, 37.72], [3.23, 1.79, 37.72], [4.06, 3.46, 37.72], [1.34, 1.91, 37.72], [3.22, 4.44, 36.02], [0.47, 0.91, 36.06], [1.03, 4.35, 36.06], [3.78, 1.0, 36.08], [0.49, 3.55, 34.41], [3.26, 1.76, 34.4], [4.09, 3.44, 34.34], [1.36, 1.89, 34.38], [3.2, 4.47, 32.67], [0.39, 0.85, 32.8], [1.08, 4.34, 32.78], [3.83, 0.94, 32.85]], "relaxed_positions_A": [[0.0, 2.76, 6.5], [3.84, 1.44, 6.63], [1.67, 4.07, 6.63], [5.49, 5.49, 7.97], [2.75, 2.75, 8.1], [1.49, 1.5, 9.49], [4.0, 3.99, 9.49], [2.75, 5.49, 10.67], [0.0, 2.74, 10.68], [1.24, 4.26, 11.87], [4.26, 1.24, 11.87], [2.75, 2.75, 13.28], [0.0, 0.0, 13.28], [4.26, 4.26, 14.7], [1.24, 1.24, 14.7], [0.0, 2.75, 15.89], [2.75, 0.0, 15.89], [3.98, 1.51, 17.09], [1.51, 3.98, 17.09], [0.0, 0.0, 18.5], [2.75, 2.75, 18.5], [1.51, 1.51, 19.92], [3.98, 3.98, 19.92], [2.75, 0.0, 21.11], [0.0, 2.75, 21.11], [1.24, 4.26, 22.31], [4.26, 1.24, 22.31], [2.75, 2.75, 23.72], [0.0, 0.0, 23.72], [4.26, 4.26, 25.14], [1.24, 1.24, 25.14], [0.03, 2.76, 26.33], [2.72, 5.46, 26.32], [3.95, 1.53, 27.45], [1.47, 4.03, 27.56], [5.35, 0.12, 28.99], [2.74, 2.76, 28.9], [1.6, 1.41, 30.28], [4.17, 3.78, 30.31], [0.75, 3.15, 31.36], [0.42, 3.37, 50.82], [3.16, 1.99, 50.81], [4.15, 3.45, 51.12], [1.4, 1.91, 51.12], [3.24, 4.47, 49.49], [0.5, 0.89, 49.49], [1.06, 4.36, 49.37], [3.81, 1.0, 49.37], [0.48, 3.56, 47.72], [3.23, 1.8, 47.72], [4.07, 3.47, 47.76], [1.33, 1.89, 47.76], [3.2, 4.44, 46.08], [0.48, 0.92, 46.08], [1.01, 4.36, 46.08], [3.79, 1.0, 46.08], [0.47, 3.57, 44.41], [3.24, 1.78, 44.41], [4.07, 3.45, 44.41], [1.35, 1.91, 44.41], [3.2, 4.44, 42.74], [0.48, 0.92, 42.75], [1.01, 4.36, 42.75], [3.79, 1.0, 42.74], [0.47, 3.57, 41.08], [3.24, 1.78, 41.08], [4.07, 3.45, 41.08], [1.35, 1.91, 41.08], [3.2, 4.44, 39.41], [0.48, 0.92, 39.41], [1.01, 4.36, 39.41], [3.79, 1.0, 39.41], [0.47, 3.57, 37.74], [3.24, 1.78, 37.74], [4.07, 3.45, 37.74], [1.35, 1.91, 37.74], [3.22, 4.42, 36.04], [0.47, 0.91, 36.08], [1.03, 4.34, 36.08], [3.78, 0.99, 36.11], [0.5, 3.54, 34.43], [3.26, 1.75, 34.42], [4.1, 3.43, 34.36], [1.37, 1.88, 34.4], [3.21, 4.45, 32.69], [0.4, 0.86, 32.8], [1.08, 4.34, 32.8], [3.83, 0.93, 32.87]], "largest_force_eV_per_A": 0.016}, "notes_on_the_results": {"known_limit": "Our DFT code often warns that a k-mesh, which is shifted off Γ, lacks the crystal's symmetry. For 107 bulk crystals with that warning, the HSE06 gaps were within 0.1 eV of VASP's. Its effect on the slabs is untested. ", "warnings": ["Cu₂HgGeS₄'s bare levels, and so the dipole, are those of its partly filled plane, and may be far from a real surface's. So may the line-up, where the crystals hardly bond."]}, "run_times": ["structure search with the learned potential PET-MAD and D3 (88 atoms): 199 s on 16 vCPUs (Intel Xeon).", "r²SCAN+rVV10 potentials and edges of a bulk crystal in our DFT code, 2 runs (8 atoms): 5 to 6 s each on 16 vCPUs (AMD EPYC).", "HSE06 band edges of a bulk crystal in our DFT code, 2 runs (8 atoms): 9 to 14 s each on 16 vCPUs (AMD EPYC).", "r²SCAN+rVV10 relaxation of a slab in our DFT code, 5 runs (40 to 88 atoms): 28 to 268 s each on 16 vCPUs (AMD EPYC, Intel Xeon).", "r²SCAN+rVV10 single point of a slab in our DFT code, 5 runs (40 to 88 atoms): 24 to 162 s each on 16 vCPUs (Intel Xeon)."]}